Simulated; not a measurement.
{"film": "amorphous InGaZnO₄", "defect": "an oxygen vacancy", "series": "Oxygen vacancies in amorphous InGaZnO₄, from site to site", "method": "Plane-wave PAW DFT in our DFT code, at the one k-point (¼, ¼, ¼) and at the film's own fixed lattice. r²SCAN found the structures, with the middle of a smooth cutoff at 330 eV in the searches and then at 540 eV. HSE06, DD-PBE0 and HISS are single points at those structures, at 510 eV. DD-PBE0 has 1/ε∞ = 0.276 of exact exchange, by the film's calculated ε∞, and HISS is a double range-separated hybrid. An even number of electrons was relaxed without spin, and then tested for a lower magnetic state in r²SCAN, but in the hybrids only at saddles with a narrow gap. \"HSE06, relaxed\" is no single point, but has each structure converged again in HSE06. At each charge DFT relaxed starting structures about the site, and for a full shell that stayed there a learned potential proposed more. The lowest form at the site was taken, which needn't be the lowest in the cell. Where hops were searched, it then settled, step by step, into any lower minimum that it reaches with its electrons kept, either over less than 0.2 eV or, if that minimum is no hop away, by a way no higher than its lowest hop. Values are for the settled form unless they say otherwise. A vacancy lies at that O site of the perfect film which is left over when all O are matched to those by the least movement, so it can move while trapped electrons stay on some of the same metals. An ionised one often settles at another site, and its main level then includes that move. Annealing, which wasn't done, would let an ionised one find lower sites and the glass close up further about it, and so raise its levels. A hop moves an O or H by over 1.5 Å to another site, or changes what an H is bonded to. It keeps any trapped electrons at every minimum and saddle on its way, and in r²SCAN has a barrier back of at least 0.15 eV. Its barrier is r²SCAN's highest saddle over the start, with no zero-point energy or correction for images. Where it has several, those within 0.1 eV of that one were tested too, and some lower ones, as where its prefactor is large. Its rate adds the waiting time over any of them that lengthens the wait by a quarter or more in some method. An untested one may still be the slowest. A rate is along that one way, and counts no time in any minimum but the start. A hop's end may fall further. A single hop may be undone, so these aren't the activation energies of diffusion. Climbing-image nudged elastic bands (NEBs) ran towards the likeliest neighbouring minima. A saddle was sought at each hump, and any that converged was relaxed down both sides, until saddles, or NEBs with no hump, joined the two ends, or a few rounds had run. The lowest hops found are given, with each sort of end in turn. Rates are from harmonic transition-state theory with quantum modes and no thermal expansion, times Skodje and Truhlar's tunnelling factor for a parabolic barrier. A prefactor is one saddle's rate divided by exp(−barrier/kT), so it includes the zero-point energy, which the barrier leaves out. Every method's rate has r²SCAN's prefactor, in which any other mode within 15 cm⁻¹ of zero counts as 15. The modes are the whole cell's, at the lower cutoff. Structures and charges are r²SCAN's. In, Ga and Zn count as bonded to O within 2.65, 2.35 and 2.5 Å, and to H within 2.45, 2.2 and 2.25. A bond to O is broken or made if it passes that by 0.15 Å on both sides. Coordinates are in Å from the O, the vacant site, the H or the middle of two H.", "film's_making": "The film is modelled by 8 cubic, periodic and stoichiometric cells of 168 atoms, with no surface and no hydrogen of their own. A learned potential cooled each from a melt, at 10 K/ps from 1,900 to 700 K, at no pressure. r²SCAN relaxed the cells to zero pressure, though a cube keeps a shear stress of about 1 GPa, and aged them: it put a vacancy (neutral, and +2) or a proton at each O, or a hydride beside each metal atom, relaxed, undid that and relaxed again, and kept any form that was over 0.04 eV lower with no O–O or metal–metal bond. A wider search can still find lower ones. A sputtered or ALD film isn't made so, and its structure may differ.", "known_errors": "At 34 sites r²SCAN's search was repeated with twice the effort and another seed. Of their 50 lowest barriers, 37 stayed within 0.05 eV. The rest moved by a median of 24%, and three several-fold, mostly as the defect began in another form. At the full cutoff and with opposite finite differences, 12 hops' r²SCAN prefactors moved by 0.08 of a decade (root mean square; 20%), but the harmonic approximation itself wasn't tested. Converged again in cells eight times as large, in r²SCAN at the lower cutoff, 61 barriers moved by 0.10 eV (root mean square; 12% of their mean), and most where the defect rearranges the film widely. Nine more had saddles whose filled level lay over r²SCAN's conduction edge or within 0.3 eV of it, and at least four of those ionised. Even with their electrons kept at the defect, the nine fell by 25% on average (17% in HSE06 at those structures), and two by over 75%. At the same structures, 31 r²SCAN barriers differed in VASP by 0.05 eV (root mean square; 6%). Against the RPA at the same structures, 36 barriers of defects with H were on average 12% lower in r²SCAN, and 7 to 8% in HSE06 and DD-PBE0, while HISS's scattered by 12%. For 24 of bare vacancies, the root mean square difference was 5% in HSE06 and DD-PBE0, 10% in r²SCAN and 14% in HISS. ", "lab_check": "We found no measured barrier or rate that is known to be this defect's, so these values are unchecked. Models of films' anneals and transistors' drift that were built on like calculations have missed their tests against measurements.", "cell": {"atoms": "In24 Ga24 Zn24 O96", "side_Å": 12.93, "film's_density_g/cm³": 5.84}, "site": "cell 1, site 119 (In2Ga), an O that was chosen at random, apart from its cell's others", "charges": [{"charge": "+2", "start": {"vacant_O_site_in_the_perfect_film": {"its_metals_(and_how_many_O_each_has)": "Ga at 1.86 Å (4 O), In at 2.09 Å (5 O), In at 2.14 Å (5 O)", "Bader_charge_e": -1.28, "electron's_potential_energy_over_the_mean_at_O_eV": -0.02}}, "search": "12 relaxations at neighbouring places, 28 NEBs and 33 saddles", "hops": [{"hop": "the vacancy moves", "saddles_on_the_way": 1, "film's_change": {"furthest_move": "O by 1.67 Å", "move_over_0.5_Å": "4 O, 3 Zn, 1 In and 1 Ga", "bonds_broken": "1 In–O and 2 Zn–O", "bonds_made": "3 In–O, 1 Ga–O and 3 Zn–O"}, "saddle": {"its_unstable_mode_moves_most": "O", "moving_O's_metals": "Ga at 1.86 Å (4 O), Zn at 1.89 Å (4 O), Zn at 2.43 Å (4 O), In at 2.50 Å (6 O)", "atoms_within_3.5_Å_of_the_moving_O_xyz": "O 0.00 0.00 0.00; Ga -0.19 1.76 -0.57; Zn -1.21 -1.38 0.48; Zn 0.96 -1.14 -1.92; In 0.34 0.56 2.42; O 1.51 2.19 -0.89; O 1.05 -1.37 2.25; O -0.58 2.56 1.19; Zn 2.25 -1.66 0.81; O -1.82 1.99 -1.43; O -3.01 -0.84 -0.17; O 1.73 -2.56 -0.89; O -1.06 -3.14 -0.51; O 3.33 -0.02 0.42; O -1.77 0.55 2.85; Zn 2.98 0.82 -1.50; Ga -3.27 0.86 -0.91", "imaginary_wavenumber_cm⁻¹": 115}, "end": {"metals_about_the_emptied_site": "GaZn2"}, "end_over_the_start_eV": {"r²SCAN": -0.5, "HSE06": -0.35, "DD-PBE0": -0.29, "HISS": 0.07, "HSE06, relaxed": -0.35}, "barrier_eV": {"r²SCAN": 0.3, "HSE06": 0.35, "DD-PBE0": 0.38, "HISS": 0.48, "HSE06, relaxed": 0.35}, "barrier's_range_across_methods": {"eV": 0.18, "percent_of_their_mean": 49}, "repeats": [{"method": "Exact exchange with RPA correlation in our DFT code, on r²SCAN's orbitals, with a screening cutoff of 200 eV and at the same k-point and structures. The program warns of so coarse a mesh, but in one InGaZnO₄ cell a 2×2×2 one moved a level and two barriers by under 0.01 eV (about 1% of a barrier).", "barrier_eV": 0.32}], "zero-point_change_eV": -0.05, "rates": {"100 °C": {"prefactor_THz": 28.0, "log10_of_the_rate_per_second": {"r²SCAN": 9.4, "HSE06": 8.7, "DD-PBE0": 8.3, "HISS": 7.0, "HSE06, relaxed": 8.7}, "range_in_decades": 2.5}, "250 °C": {"prefactor_THz": 23.0, "log10_of_the_rate_per_second": {"r²SCAN": 10.5, "HSE06": 10.0, "DD-PBE0": 9.7, "HISS": 8.7, "HSE06, relaxed": 10.0}, "range_in_decades": 1.8}, "400 °C": {"prefactor_THz": 22.0, "log10_of_the_rate_per_second": {"r²SCAN": 11.1, "HSE06": 10.7, "DD-PBE0": 10.5, "HISS": 9.7, "HSE06, relaxed": 10.7}, "range_in_decades": 1.4}}}, {"hop": "the vacancy moves", "saddles_on_the_way": 1, "film's_change": {"furthest_move": "O by 1.57 Å", "move_over_0.5_Å": "1 O, 1 Ga, 2 Zn and 1 In", "bonds_broken": "1 In–O, 2 Ga–O and 1 Zn–O", "bonds_made": "1 Ga–O and 2 Zn–O"}, "saddle": {"its_unstable_mode_moves_most": "Ga", "moving_O's_metals": "In at 2.05 Å (4 O), Ga at 2.22 Å (5 O), In at 2.24 Å (6 O)", "atoms_within_3.5_Å_of_the_moving_O_xyz": "O 0.00 0.00 0.00; In 0.16 -1.84 -0.89; Ga 1.06 0.49 1.89; In -1.91 -0.03 1.17; Ga -0.98 2.11 -1.24; O 2.09 1.49 0.62; O -2.00 1.83 0.18; In 2.47 0.43 -1.15; O 1.36 -1.29 2.23; O -0.59 0.82 2.81; O 2.19 -1.66 -1.51; O -1.53 -1.89 2.17; O 0.57 3.05 -1.31; O -1.28 -2.26 -2.21; Zn 0.15 -2.76 2.11", "imaginary_wavenumber_cm⁻¹": 105}, "end": {"metals_about_the_emptied_site": "In2GaZn"}, "end_over_the_start_eV": {"r²SCAN": -0.31, "HSE06": -0.24, "DD-PBE0": -0.21, "HISS": -0.09, "HSE06, relaxed": -0.24}, "barrier_eV": {"r²SCAN": 0.46, "HSE06": 0.57, "DD-PBE0": 0.61, "HISS": 0.77, "HSE06, relaxed": 0.58}, "barrier's_range_across_methods": {"eV": 0.31, "percent_of_their_mean": 51}, "zero-point_change_eV": -0.07, "rates": {"100 °C": {"prefactor_THz": 39.0, "log10_of_the_rate_per_second": {"r²SCAN": 7.3, "HSE06": 5.8, "DD-PBE0": 5.3, "HISS": 3.2, "HSE06, relaxed": 5.8}, "range_in_decades": 4.2}, "250 °C": {"prefactor_THz": 30.0, "log10_of_the_rate_per_second": {"r²SCAN": 9.0, "HSE06": 7.9, "DD-PBE0": 7.6, "HISS": 6.0, "HSE06, relaxed": 7.9}, "range_in_decades": 3.0}, "400 °C": {"prefactor_THz": 26.0, "log10_of_the_rate_per_second": {"r²SCAN": 9.9, "HSE06": 9.1, "DD-PBE0": 8.8, "HISS": 7.6, "HSE06, relaxed": 9.1}, "range_in_decades": 2.3}}}, {"hop": "the vacancy moves", "saddles_on_the_way": 2, "at_the_highest": "a rearrangement on the way", "film's_change": {"furthest_move": "O by 2.52 Å", "move_over_0.5_Å": "1 O, 1 Zn, 1 Ga and 2 In", "bonds_broken": "3 In–O, 1 Ga–O and 1 Zn–O", "bonds_made": "3 In–O, 1 Ga–O and 1 Zn–O"}, "saddle": {"its_unstable_mode_moves_most": "Ga", "moving_O's_metals": "In at 1.97 Å (4 O), In at 2.26 Å (6 O), Ga at 2.26 Å (5 O)", "atoms_within_3.5_Å_of_the_moving_O_xyz": "O 0.00 0.00 0.00; In 0.75 -0.22 1.81; In -1.11 -0.93 -1.73; Ga 0.64 1.13 -1.85; O -1.19 1.19 -1.98; O 0.89 -0.69 -2.35; O 0.57 -2.48 1.75; O -0.86 -2.88 -0.84; O 1.86 2.29 -1.10; O -1.22 2.36 1.83; Ga 0.83 -3.13 -0.11; O 2.81 -0.34 1.94", "imaginary_wavenumber_cm⁻¹": 72}, "end": {"metals_about_the_emptied_site": "InGaZn"}, "end_over_the_start_eV": {"r²SCAN": -0.72, "HSE06": -0.75, "DD-PBE0": -0.75, "HISS": -0.69, "HSE06, relaxed": -0.75}, "barrier_eV": {"r²SCAN": 0.54, "HSE06": 0.54, "DD-PBE0": 0.55, "HISS": 0.64, "HSE06, relaxed": 0.54}, "barrier's_range_across_methods": {"eV": 0.1, "percent_of_their_mean": 18}, "zero-point_change_eV": -0.03, "rates": {"100 °C": {"prefactor_THz": 12.0, "log10_of_the_rate_per_second": {"r²SCAN": 5.8, "HSE06": 5.8, "DD-PBE0": 5.7, "HISS": 4.5, "HSE06, relaxed": 5.8}, "range_in_decades": 1.4}, "250 °C": {"prefactor_THz": 11.0, "log10_of_the_rate_per_second": {"r²SCAN": 7.8, "HSE06": 7.9, "DD-PBE0": 7.8, "HISS": 6.9, "HSE06, relaxed": 7.9}, "range_in_decades": 1.0}, "400 °C": {"prefactor_THz": 10.0, "log10_of_the_rate_per_second": {"r²SCAN": 9.0, "HSE06": 9.0, "DD-PBE0": 8.9, "HISS": 8.3, "HSE06, relaxed": 9.0}, "range_in_decades": 0.8}}}]}, {"charge": "0", "start": {"vacant_O_site_in_the_perfect_film": {"its_metals_(and_how_many_O_each_has)": "Ga at 1.86 Å (4 O), In at 2.09 Å (5 O), In at 2.14 Å (5 O)", "Bader_charge_e": -1.28, "electron's_potential_energy_over_the_mean_at_O_eV": -0.02}, "trapped_electrons": {"of_the_highest_filled_level": "In with 3 O has 28% (and gains 0.80 e), In with 4 O has 11% (and gains 0.30 e)", "closest_of_those_metals": "In–In at 2.80 Å, against 3.07 in the perfect film"}}, "search": "13 relaxations at neighbouring places, 18 NEBs and 20 saddles", "ionising": "It can give electrons to the conduction band. In r²SCAN the lowest such way found has its top 0.73 eV over the start. That is only an upper bound, and has no rate, since the band lies well over its true edge at this k-point. That way is lower than any hop that was found at this charge, so in r²SCAN it would probably ionise first.", "hops": [{"hop": "the vacancy moves", "saddles_on_the_way": 2, "at_the_highest": "a rearrangement on the way", "film's_change": {"furthest_move": "O by 2.55 Å", "move_over_0.5_Å": "1 O, 1 Ga, 1 In and 1 Zn", "bonds_broken": "2 In–O, 2 Ga–O and 1 Zn–O", "bonds_made": "2 In–O, 1 Ga–O and 1 Zn–O"}, "saddle": {"its_unstable_mode_moves_most": "In", "moving_O's_metals": "In at 2.05 Å (5 O), In at 2.15 Å (4 O), Ga at 2.19 Å (4 O), In at 2.47 Å (6 O)", "atoms_within_3.5_Å_of_the_moving_O_xyz": "O 0.00 0.00 0.00; In 0.73 1.62 1.03; In -0.97 -1.15 1.54; Ga 0.94 -1.80 -0.82; In -0.85 0.40 -2.29; O -0.63 -1.72 -1.86; O 1.21 0.84 -2.61; O -0.75 2.46 -1.73; O -2.60 -1.67 0.41; O 2.66 -1.36 -1.10; O 2.76 0.91 1.32; O -1.53 0.29 2.92; O 1.63 3.06 -0.24", "imaginary_wavenumber_cm⁻¹": 39}, "end": {"trapped_electrons": {"of_the_highest_filled_level": "In with 4 O has 17% (and gains 0.62 e), Ga with 3 O has 12% (and gains 0.42 e), In with 4 O has 6% (and gains 0.17 e)", "closest_of_those_metals": "In–Ga at 2.91 Å, against 3.36 in the perfect film"}, "metals_about_the_emptied_site": "In3Ga"}, "end_over_the_start_eV": {"r²SCAN": 1.07, "HSE06": 1.08, "DD-PBE0": 1.08, "HISS": 1.07, "HSE06, relaxed": 1.08}, "barrier_eV": {"r²SCAN": 1.33, "HSE06": 1.42, "DD-PBE0": 1.46, "HISS": 1.64, "HSE06, relaxed": 1.39}, "barrier's_range_across_methods": {"eV": 0.3, "percent_of_their_mean": 21}, "repeats": [{"method": "Exact exchange with RPA correlation in our DFT code, on r²SCAN's orbitals, with a screening cutoff of 200 eV and at the same k-point and structures. The program warns of so coarse a mesh, but in one InGaZnO₄ cell a 2×2×2 one moved a level and two barriers by under 0.01 eV (about 1% of a barrier).", "barrier_eV": 1.5}], "zero-point_change_eV": -0.06, "other_saddles_that_slow_it": [{"over_r²SCAN's_highest_eV": {"r²SCAN": -0.07, "HSE06": -0.06, "DD-PBE0": -0.03, "HISS": -0.11}, "imaginary_wavenumber_cm⁻¹": 87, "zero-point_change_eV": 0.0, "prefactor_THz": {"100 °C": 45.0, "250 °C": 50.0, "400 °C": 52.0}}], "rates": {"100 °C": {"prefactor_THz": 230.0, "log10_of_the_rate_per_second": {"DD-PBE0": -5.8}}, "250 °C": {"prefactor_THz": 190.0, "log10_of_the_rate_per_second": {"DD-PBE0": -0.3}}, "400 °C": {"prefactor_THz": 180.0, "log10_of_the_rate_per_second": {"DD-PBE0": 2.8}}}, "notes": ["Its rates count the other saddle given too, while the barrier and the prefactor beside them are those of r²SCAN's highest alone. A height over it is from single points at both saddles, as the search left them, with spin tested only at a narrow gap.", "It has no rate in r²SCAN, HSE06, HISS and relaxed HSE06, where at another of its saddles the highest filled level lies over the conduction edge or within 0.3 eV of it."]}]}], "note_on_the_runs": "A run of rough relaxations has up to four, with the time of all and the steps of the longest.", "run_times": ["rough r²SCAN relaxations of a search, in our DFT code, 7 runs (167 atoms): 91 to 482 s each on 8 vCPUs (AMD EPYC, Intel Xeon).", "rough r²SCAN bands, with their saddles and descents, in our DFT code, 46 runs (167 atoms): 103 to 1,580 s each on 8 vCPUs (AMD EPYC, Intel Xeon).", "r²SCAN saddle search and single point, in our DFT code, 5 runs (167 atoms): 234 to 325 s each on 8 vCPUs (AMD EPYC).", "single points in HSE06, DD-PBE0, HISS, with the search for lower states, in our DFT code, 8 runs (167 atoms): 37 to 92 s each on one H200.", "HSE06 saddle search and single point, in our DFT code, 4 runs (167 atoms): 25 to 41 s each on one H200.", "r²SCAN relaxation and single point, in our DFT code, 4 runs (167 atoms): 209 to 316 s each on 8 vCPUs (AMD EPYC).", "HSE06 relaxation and single point, in our DFT code, 4 runs (167 atoms): 22 to 28 s each on one H200.", "the whole cell's rough r²SCAN force constants, by finite differences, in our DFT code, 6 runs (167 atoms): 169 to 205 s each on one H200.", "single point with r²SCAN, then the RPA, in our DFT code, 4 runs (167 atoms): 88 to 95 s each on one H200.", "the whole cell's rough r²SCAN force constants, by finite differences, in our DFT code (167 atoms): 182 s on one H100.", "single points in r²SCAN, HSE06, DD-PBE0, HISS, with the search for lower states, in our DFT code, 4 runs (167 atoms): 41 to 113 s each on one H100."]}